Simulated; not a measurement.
{"series": "O replaced by S (1/2 for each (1×1) cell), on bare (110) faces of the class: oxide", "what_changes": "the material, and with it the slab's cell and thickness", "about": "These values are gathered from the members' own records, and the series may have further members that aren't given here. A pair of members is compared in the methods that have both. The methods disagree on it if two put it in opposite orders, each by more than any stated margin, and it's otherwise too close to tell if one is within that margin. Signs are counted likewise. A percentage is null where the mean size is within the margin. Agreement between methods doesn't show that they're right.", "quantities": [{"quantity": "the mean energy of O(surface) + H₂S(g) → S(surface) + H₂O(g), in eV", "methods_and_checks": ["r²SCAN+rVV10, on the lowest structures that a search on learned potentials and DFT's relaxations found. A mean or a change counts from the starting surface. RPBE, rev-vdW-DF2 and HSE06 are single points on the r²SCAN+rVV10 structures and lattice, and of those only rev-vdW-DF2 has dispersion. The cell keeps the untreated lattice, so a modified layer can be strained. Energies have no zero-point, thermal or spin–orbit terms, and none is a barrier. These values haven't been checked against measurements."], "members": [{"member": "bare rutile GeO₂(110), at 2.8 per nm²", "note": "The added atoms lie on the surface, and break none of its back bonds.", "r²SCAN+rVV10": 0.13, "RPBE": 0.24, "rev-vdW-DF2": 0.09, "HSE06": 0.11}, {"member": "bare rutile SnO₂(110), at 2.3 per nm²", "note": "The added atoms lie on the surface, and break none of its back bonds.", "r²SCAN+rVV10": -0.63, "RPBE": -0.47, "rev-vdW-DF2": -0.62, "HSE06": -0.68}, {"member": "bare rutile TiO₂(110), at 2.6 per nm²", "note": "The added atoms lie on the surface, and break none of its back bonds.", "r²SCAN+rVV10": 0.64, "RPBE": 0.84, "rev-vdW-DF2": 0.61, "HSE06": 0.68}], "agreement": {"margin": 0.03, "all methods": {"on_each_member's_sign": {"agree": 3, "disagree": 0}, "on_each_pair's_order": {"agree": 3, "disagree": 0}}, "RPBE against r²SCAN+rVV10": {"on_each_member's_sign": {"agree": 3, "disagree": 0}, "on_each_pair's_order": {"agree": 3, "disagree": 0}, "mean_difference": 0.157, "mean_absolute_difference_as_percent_of_the_mean_size": 33.6, "mean_absolute_difference_in_changes_between_members_as_percent_of_their_mean_size": 7.1}, "rev-vdW-DF2 against r²SCAN+rVV10": {"on_each_member's_sign": {"agree": 3, "disagree": 0}, "on_each_pair's_order": {"agree": 3, "disagree": 0}, "mean_difference": -0.02, "mean_absolute_difference_as_percent_of_the_mean_size": 5.7, "mean_absolute_difference_in_changes_between_members_as_percent_of_their_mean_size": 3.9}, "HSE06 against r²SCAN+rVV10": {"on_each_member's_sign": {"agree": 3, "disagree": 0}, "on_each_pair's_order": {"agree": 3, "disagree": 0}, "mean_difference": -0.01, "mean_absolute_difference_as_percent_of_the_mean_size": 7.9, "mean_absolute_difference_in_changes_between_members_as_percent_of_their_mean_size": 7.1}}}, {"quantity": "the rise of the vacuum level over the slab's inside, in eV", "methods_and_checks": ["r²SCAN+rVV10, on the lowest structures that a search on learned potentials and DFT's relaxations found. A mean or a change counts from the starting surface. RPBE, rev-vdW-DF2 and HSE06 are single points on the r²SCAN+rVV10 structures and lattice, and of those only rev-vdW-DF2 has dispersion. The cell keeps the untreated lattice, so a modified layer can be strained. Energies have no zero-point, thermal or spin–orbit terms, and none is a barrier. These values haven't been checked against measurements."], "members": [{"member": "bare rutile GeO₂(110), at 2.8 per nm²", "r²SCAN+rVV10": -0.04, "RPBE": -0.03, "rev-vdW-DF2": -0.12, "HSE06": -0.06}, {"member": "bare rutile SnO₂(110), at 2.3 per nm²", "r²SCAN+rVV10": 0.1, "RPBE": 0.1, "rev-vdW-DF2": 0.01, "HSE06": 0.08}, {"member": "bare rutile TiO₂(110), at 2.6 per nm²", "r²SCAN+rVV10": 0.29, "RPBE": 0.3, "rev-vdW-DF2": 0.23, "HSE06": 0.3}], "agreement": {"margin": 0.03, "all methods": {"on_each_member's_sign": {"agree": 1, "disagree": 0, "too_close_to_tell": 2}, "on_each_pair's_order": {"agree": 3, "disagree": 0}}, "RPBE against r²SCAN+rVV10": {"on_each_member's_sign": {"agree": 2, "disagree": 0, "too_close_to_tell": 1}, "on_each_pair's_order": {"agree": 3, "disagree": 0}, "mean_difference": 0.00667, "mean_absolute_difference_as_percent_of_the_mean_size": 4.7, "mean_absolute_difference_in_changes_between_members_as_percent_of_their_mean_size": 3.0}, "rev-vdW-DF2 against r²SCAN+rVV10": {"on_each_member's_sign": {"agree": 2, "disagree": 0, "too_close_to_tell": 1}, "on_each_pair's_order": {"agree": 3, "disagree": 0}, "mean_difference": -0.0767, "mean_absolute_difference_as_percent_of_the_mean_size": 53.5, "mean_absolute_difference_in_changes_between_members_as_percent_of_their_mean_size": 9.1}, "HSE06 against r²SCAN+rVV10": {"on_each_member's_sign": {"agree": 3, "disagree": 0}, "on_each_pair's_order": {"agree": 3, "disagree": 0}, "mean_difference": -0.01, "mean_absolute_difference_as_percent_of_the_mean_size": 11.6, "mean_absolute_difference_in_changes_between_members_as_percent_of_their_mean_size": 9.1}}}]}